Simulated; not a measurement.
{"film": "amorphous In–Ga–Zn oxide (In:Ga:Zn = 5:1:6)", "defect": "an added N₂ molecule", "series": "N₂ molecules in amorphous In–Ga–Zn oxide (In:Ga:Zn = 5:1:6), from site to site", "method": "Plane-wave PAW DFT in our DFT code, at the one k-point (¼, ¼, ¼) and at the film's own fixed lattice. r²SCAN found the structures, with the middle of a smooth cutoff at 330 eV in the searches and then at 540 eV. HSE06, DD-PBE0 and HISS are single points at those structures, at 510 eV. DD-PBE0 has 1/ε∞ = 0.256 of exact exchange, by the film's calculated ε∞, and HISS is a double range-separated hybrid. An even number of electrons was relaxed without spin, and then tested for a lower magnetic state in r²SCAN, but not in the hybrids. \"HSE06, relaxed\" is no single point, but has each structure converged again in HSE06. At each charge DFT relaxed starting structures about the site. Where a first round of those gave a form of the wanted sort, with an even number of electrons, a learned potential proposed more. The lowest form of that sort was taken, which needn't be the lowest in the cell. Where hops were searched, it then settled, step by step, into any lower minimum that it reaches with its charge kept, either over less than 0.2 eV or, if that minimum is no hop away, by a way no higher than its lowest hop. The film wasn't annealed about it. Only whole, neutral N₂ was searched. The first starts lay within about 3.5 Å of the chosen O, and were followed wherever they relaxed to. No dispersion correction was added, which would lower a molecule's energy in the film. Its turning and rattling are treated as harmonic vibrations, which is crude in a wide void. A hop moves the defect by over 1.5 Å, or changes which anions are bonded to each other. It keeps its charge all the way, and in r²SCAN has a barrier back of at least 0.15 eV. Ways on which the charge leaves for a band weren't aimed at, and don't count. A hop may only cross the void that it's in, and leaving that can take several times as much, so the lowest doesn't show how mobile it is. It starts beside its cell's widest void, so the barriers to leaving that are probably higher than those between narrower places. A hop's barrier is r²SCAN's highest saddle over the start, with no zero-point energy or correction for images. Where it has several, those within 0.1 eV of that one were tested too, and some lower ones, as where its prefactor is large. Its rate adds the waiting time over any of them that lengthens the wait by a quarter or more in some method. An untested one may still be the slowest. A rate is along that one way, and counts no time in any minimum but the start. A hop's end may fall further. A single hop may be undone, so these aren't the activation energies of diffusion. Climbing-image nudged elastic bands (NEBs) ran towards the likeliest neighbouring minima. A saddle was sought at each hump, and any that converged was relaxed down both sides, until saddles, or NEBs with no hump, joined the two ends, or a few rounds had run. The lowest hops found are given, with each sort of end in turn. Rates are from harmonic transition-state theory with quantum modes and no thermal expansion, times Skodje and Truhlar's tunnelling factor for a parabolic barrier. A prefactor is one saddle's rate divided by exp(−barrier/kT), so it includes the zero-point energy, which the barrier leaves out. Every method's rate has r²SCAN's prefactor, in which any other mode within 15 cm⁻¹ of zero counts as 15. The modes are the whole cell's, at the lower cutoff. Structures and charges are r²SCAN's. A way that was still unjoined after a few rounds of NEBs was dropped, unless those put it under every joined hop, in which case more were run. In, Ga and Zn count as bonded to O, F or N within 2.65, 2.35 and 2.5 Å, and to Cl within 0.35 more. Two anions are bonded within 2.1 Å, or 2.3 with Cl. A metal's count of O leaves out an added O₂. Its bond to O is broken or made if it passes that length by 0.15 Å on both sides.", "film's_making": "The film is modelled by 7 cubic, periodic and stoichiometric cells of 162 atoms, with no surface and no hydrogen of their own. A learned potential cooled each from a melt, at 10 K/ps from 1,900 to 700 K, at no pressure. 1 more of this film's cells was dropped for beginning to crystallise. r²SCAN relaxed the cells to zero pressure, though a cube keeps a shear stress of about 1 GPa, and aged them: it put a vacancy (neutral, and +2) or a proton at each O, or a hydride beside each metal atom, relaxed, undid that and relaxed again, and kept any form that was over 0.04 eV lower with no O–O or metal–metal bond. A wider search can still find lower ones. A sputtered or ALD film isn't made so, and its structure may differ.", "known_errors": "At 14 sites of seven such defects in two compositions, r²SCAN's search was repeated with about twice the starts and paths. Two, of F and Cl in an O's place, found lower starts and hadn't ended. Of the others' 14 lowest barriers, eight stayed within 0.05 eV, and six fell, by 3 to 23%, so a lower hop is often missed. Converged again in cells four times as large, in r²SCAN at the lower cutoff, 13 barriers moved by 0.06 eV (root mean square; 4% of their mean), and one of them by about 20%. Another, which moves 26 atoms, didn't converge there. At the same structures, 94 r²SCAN barriers, none of them O₂'s, differed in VASP by 0.05 eV (root mean square; 4% of their mean), and the oxide ion's by 9%. Against the RPA at the same structures, 131 barriers of F, Cl, N₂ and the oxide ion differed by 8% in r²SCAN, 4% in HSE06, 5% in DD-PBE0 and 14% in HISS (root mean squares, over their mean of 1.3 eV). These defects' prefactors weren't tested, and nor was the harmonic approximation.", "lab_check": "We know of no measured barrier or rate that is surely this defect's, so these values are unchecked.", "cell": {"atoms": "In30 Ga6 Zn36 O90", "side_Å": 12.75, "film's_density_g/cm³": 6.14}, "site": "cell 6, site 85, an O that was chosen beside its cell's widest void", "charges": [{"charge": "0", "start": {"it_is": "an N₂ molecule", "bonds": ["N–N at 1.095 Å"], "its_anions": [{"atom": "N", "its_metals_(and_how_many_O_each_has)": "none", "Bader_charge_e": -0.03}, {"atom": "N", "its_metals_(and_how_many_O_each_has)": "In at 2.57 Å (5 O)", "Bader_charge_e": -0.09}]}, "search": "12 relaxations at neighbouring places, 16 NEBs and 13 saddles, some of which may be the same", "hops": [{"hop": "N₂ moves to another place", "its_move_Å": 4.71, "saddles_on_the_way": 1, "film's_change": {"furthest_move": "N by 5.52 Å", "move_over_0.5_Å": "2 N, 2 O and 1 Zn", "bonds_broken": "1 Zn–O", "bonds_made": "1 Zn–O"}, "saddle": {"its_unstable_mode_moves_most": "N", "bonds": ["N–N at 1.107 Å"], "its_anions": [{"atom": "N", "its_metals_(and_how_many_O_each_has)": "Zn at 2.36 Å (3 O), Zn at 2.47 Å (4 O)", "Bader_charge_e": -0.11}, {"atom": "N", "its_metals_(and_how_many_O_each_has)": "Zn at 2.44 Å (3 O), Zn at 2.48 Å (4 O)", "Bader_charge_e": -0.04}], "atoms_within_3.5_Å_of_the_moving_N_xyz": "N 0.00 0.00 0.00; N 0.80 0.76 0.05; O -0.93 -0.63 2.13; Zn -0.98 2.13 -0.69; Zn 0.90 0.05 -2.31; O -0.94 0.81 -2.18; O 0.94 -2.37 -0.03; Zn -0.53 -2.38 1.23; Zn 1.01 0.72 2.61; O -2.18 1.86 0.71; Zn 2.63 -1.36 0.28; O 2.73 -0.18 -1.29; Ga -2.44 0.42 1.77; O 2.55 -0.26 1.92; O 0.95 2.48 1.88", "imaginary_wavenumber_cm⁻¹": 73}, "end": {"it_is": "an N₂ molecule", "bonds": ["N–N at 1.105 Å"], "its_anions": [{"atom": "N", "its_metals_(and_how_many_O_each_has)": "Zn at 2.42 Å (4 O)", "Bader_charge_e": -0.04}, {"atom": "N", "its_metals_(and_how_many_O_each_has)": "Zn at 2.24 Å (3 O), Zn at 2.48 Å (4 O)", "Bader_charge_e": -0.14}]}, "end_over_the_start_eV": {"r²SCAN": 1.38, "HSE06": 1.41, "DD-PBE0": 1.41, "HISS": 1.37, "HSE06, relaxed": 1.39}, "barrier_eV": {"r²SCAN": 1.83, "HSE06": 1.79, "DD-PBE0": 1.78, "HISS": 1.69, "HSE06, relaxed": 1.79}, "barrier's_range_across_methods": {"eV": 0.15, "percent_of_their_mean": 8}, "zero-point_change_eV": 0.06, "rates": {"100 °C": {"prefactor_THz": 0.33, "log10_of_the_rate_per_second": {"r²SCAN": -13.2, "HSE06": -12.6, "DD-PBE0": -12.6, "HISS": -11.3, "HSE06, relaxed": -12.6}, "range_in_decades": 2.0}, "250 °C": {"prefactor_THz": 0.44, "log10_of_the_rate_per_second": {"r²SCAN": -6.0, "HSE06": -5.6, "DD-PBE0": -5.5, "HISS": -4.6, "HSE06, relaxed": -5.6}, "range_in_decades": 1.4}, "400 °C": {"prefactor_THz": 0.49, "log10_of_the_rate_per_second": {"r²SCAN": -2.0, "HSE06": -1.7, "DD-PBE0": -1.7, "HISS": -0.9, "HSE06, relaxed": -1.7}, "range_in_decades": 1.1}}}], "barriers_of_the_other_hops_that_were_found,_in_r²SCAN_at_the_lower_cutoff_eV": [2.06, 2.43, 3.25]}], "note_on_the_runs": "A run of rough relaxations has up to four, with the time of all and the steps of the longest.", "run_times": ["rough r²SCAN relaxations of a search, in our DFT code, 3 runs (164 atoms): 498 to 1,755 s each on 4 vCPUs (AMD EPYC, Intel Xeon).", "rough r²SCAN bands, with their saddles and descents, in our DFT code, 16 runs (164 atoms): 402 to 9,172 s each on 4 vCPUs (AMD EPYC, Intel Xeon).", "r²SCAN saddle search and single point, in our DFT code (164 atoms): 275 s on 8 vCPUs (AMD EPYC).", "single points in HSE06, DD-PBE0, HISS, with the search for lower states, in our DFT code, 2 runs (164 atoms): 40 to 42 s each on one H100.", "HSE06 saddle search and single point, in our DFT code (164 atoms): 32 s on one H100.", "r²SCAN relaxation and single point, in our DFT code (164 atoms): 749 s on 8 vCPUs (Intel Xeon).", "HSE06 relaxation and single point, in our DFT code (164 atoms): 27 s on one H100.", "the whole cell's rough r²SCAN force constants, by finite differences, in our DFT code, 2 runs (164 atoms): 190 to 203 s each on one H100."]}